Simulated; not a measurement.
{"property": "how strain changes a point defect's energies", "host": "α-quartz", "formula": "SiO2", "defect": "an interstitial Si", "symbol": "Si_i", "method": "Plane-wave PAW DFT, in a supercell of 144 sites with one k-point away from Γ, Gaussian smearing of 0.01 eV and no symmetry, at 0 K and without vibrations, dispersion or spin–orbit coupling. Each charge starts from its own lowest site, structure and spin, which a search of many sites, rebonded shapes and random moves had found in r²SCAN and HSE06, without strain. HSE06 relaxed the atoms to 0.005 eV/Å without strain, and to 0.01 at each strain of the series. DD-r²SCAN and r²SCAN each moved the atoms again, without strain. Each method has its own lattice and elastic constants, and its cutoff's middle is 510 eV in HSE06, 570 eV in DD-r²SCAN and 570 eV in r²SCAN. DD-r²SCAN is a dielectric-dependent global hybrid on r²SCAN, whose 41.7% of exact exchange is the inverse of r²SCAN's optical permittivity. G₀W₀ gives only the slope of the host's gap, on r²SCAN's orbitals and lattice and among 4×4×2 k-points, and warned that its gap or screening isn't converged. Each relaxed cell was searched for lower electronic states, with an open shell's net spin held. A strained one starts from the unstrained structure and magnetic order, so another form may come lower under strain. Dipoles come from the stress less the perfect supercell's, averaged over the defect's own symmetry. Charged formation energies have Kumagai and Oba's correction, with r²SCAN's static permittivity and its slope in the strain. Their dipoles take the band edge's own slope, in place of the program's estimated offset.", "known_error": "Against measurements, and as a share of their mean size, HSE06 missed the volumes of 12 dopants in Si, Ge, GaAs and diamond by 20% on average, the pressure shifts of 16 levels in Si, Ge, GaAs and InP by 19%, and the traceless dipoles of 6 defects in Si and diamond by 26%, with every clear sign right. Most of those levels' shifts are largely the band's own. No other host was checked, and so no oxide or nitride.", "definitions": "Strain and stress are positive in tension. The conventional cell's a lies along x and its b in the plane of x and y, and tensors are listed as xx, yy, zz, yz, xz and xy. The elastic dipole is minus the formation energy's slope in the strain, with the atoms' chemical potentials fixed. The relaxation volume is that energy's slope in the pressure, where 1 Å³ is 6.24 meV/GPa. It's the crystal's change of volume at a fixed number of sites. An atom's listed neighbours are only its nearest, and may leave out bonds that are over about a tenth longer. A charged defect's values depend on where its electrons go, and have the Fermi level tied to the valence band's top unless they name the conduction band. Where a strain splits either edge, dipoles and slopes take its mean, while the series takes the highest valence state and the lowest conduction one. Under biaxial strain the crystal is a film on the named plane with a free face, and under uniaxial stress a bar along the named direction with free sides, both by linear elasticity. Slopes are for the printed orientation under each equivalent plane or direction. The series takes at each sign the one that lowers the energy most, as if the defect could turn. Each charge is oriented and turned by itself, so the difference of two charges' printed slopes needn't be a level's. The values hold only for the printed form and its copies under the host's symmetry. Any form on an unlike site or along an unlike bond wasn't strained, though it can lie close in energy and have slopes of the other sign.", "notes": ["In this host relaxation volumes, and the slopes that follow from them, can depend on the supercell's size. In r²SCAN a larger supercell changed 5 of 14 tested states' relaxation volumes in this host by 12 to 26%.", "A charged state's volume from the pressure series' energies is rough in this host. A level that involves a strongly relaxed state can depend on the cell. ", "At the charge +4: The search had doubts of its own about this state, such as a rearranged host or a poor fit to a point charge.", "At the charge +1: The search had doubts of its own about this state, such as a rearranged host or a poor fit to a point charge.", "All the methods share a supercell and k-point that needn't have the host's symmetry. Where an unpaired electron has nearly equal orbitals to choose from, that can pick one or turn the dipole.", "In HSE06 even the far atoms around the charge +4 moved by a mean 0.11 Å, so its dipole probably depends on the supercell.", "In HSE06 the correction for the charge's images gives -3 Å³ of the relaxation volume of the charge +4, which is less sure for that.", "The series has no value for the charge +2 at a biaxial strain of +2%, since the whole supercell distorted, so the strained host may not be stable around it.", "In HSE06 even the far atoms around the charge +1 moved by a mean 0.12 Å, so its dipole probably depends on the supercell.", "In HSE06 the relaxation volume of the charge +4 is 3.9 Å³ by the energies at the two pressures, against 0.6 by the stress, so it's unsure or changes quickly with the volume."], "host_crystal": {"space_group": "P3_221", "a_b_c_Å": {"HSE06": [4.982, 4.982, 5.467], "DD-r²SCAN": [4.904, 4.904, 5.392], "r²SCAN": [4.919, 4.919, 5.416]}, "volume_per_atom_Å3": {"HSE06": 13.06, "DD-r²SCAN": 12.48, "r²SCAN": 12.61}, "bulk_modulus_GPa": {"HSE06": 32, "DD-r²SCAN": 36, "r²SCAN": 38}, "elastic_constants_in_HSE06_GPa": {"C11": 87, "C12": -3, "C13": 7, "C14": 20, "C24": -20, "C33": 94, "C44": 55, "C56": 20, "C66": 45}, "band_gap_eV": {"HSE06": 7.7, "DD-r²SCAN": 10.63, "r²SCAN": 6.61}, "gap_under_pressure_meV_per_GPa": {"HSE06": 105.0, "DD-r²SCAN": 129.0, "r²SCAN": 93.1, "G₀W₀": 77.2}, "dipole_to_add_per_unit_charge_for_the_conduction_band_in_HSE06_eV": [3.5, 3.5, 3.0, 0.0, 0.0, 0.0]}, "states": [{"charge": 4, "net_spin_μB": 0, "structure_in_HSE06": {"point_group_within_0.1_Å": "1", "in_words": "One Si lies between the sites, with 2 O at 1.56 Å and 2 O at 1.74 to 1.75 Å. One O has 2 Si at 1.56 to 1.65 Å, and lies 0.61 Å from a site of O, which in the perfect crystal has 2 neighbours at a mean 1.61 Å. One O has 2 Si at 1.56 to 1.66 Å, and lies 0.55 Å from a site of O, which in the perfect crystal has 2 neighbours at a mean 1.61 Å. A site of Si, which in the perfect crystal has 4 neighbours at a mean 1.61 Å, is empty, with 4 O at 1.94 to 2.03 Å from its middle. In all, the count of empty sites is 1, and that of guests and atoms off their own sites 4. The host's other largest moves are O by 0.59 Å, O by 0.51 Å, O by 0.48 Å and O by 0.46 Å.", "nearest_atoms_Å": ["Si -1.26 -2.04 -0.28", "O -1.48 -0.90 0.75", "O 1.68 0.78 0.45", "Si 1.15 2.02 -0.31", "O -0.21 1.82 -1.06", "O -0.16 -1.64 -1.32", "Si -2.72 -0.25 1.64", "O 2.41 2.82 -1.22", "O -1.11 -3.63 0.43", "Si 2.60 0.00 1.59", "O 1.19 3.52 0.58", "O -2.69 -2.75 -0.98"]}, "Bader_charges_and_volumes_in_HSE06": "Si +3.31 e and 3.1 Å³; O -1.65 e and 18.3 Å³; O -1.66 e and 18.3 Å³; the perfect host's O -1.68 e and 18.2 Å³; the perfect host's Si +3.35 e and 2.7 Å³", "elastic_dipole_eV": {"HSE06": [1.5, -1.0, -0.2, -0.2, 0.2, -2.3], "DD-r²SCAN": [2.0, -1.1, 0.7, 0.3, -0.5, -3.2], "r²SCAN": [2.4, -1.1, 1.7, 0.6, -0.8, -3.8]}, "relaxation_volume_Å3": {"HSE06": 0.6, "DD-r²SCAN": 2.2, "r²SCAN": 4.0}, "relaxation_volume_with_the_Fermi_level_at_the_conduction_band_Å3": {"HSE06": 68.0, "DD-r²SCAN": 84.9, "r²SCAN": 63.7}, "slopes_of_the_formation_energy": {"meV_per_%_of_biaxial_strain": {"(0 0 1)": {"HSE06": -5, "DD-r²SCAN": -7, "r²SCAN": -10}}, "meV_per_%_of_strain_under_uniaxial_stress": {"[1 0 0]": {"HSE06": -16, "DD-r²SCAN": -20, "r²SCAN": -22}, "[1 1 0]": {"HSE06": 26, "DD-r²SCAN": 36, "r²SCAN": 41}, "[0 1 0]": {"HSE06": -18, "DD-r²SCAN": -25, "r²SCAN": -30}}}}, {"charge": 2, "net_spin_μB": 0, "structure_in_HSE06": {"point_group_within_0.1_Å": "1", "in_words": "One O lies between the sites, with 2 Si at 1.61 to 1.64 Å. One Si lies between the sites, with 3 O at 1.58 to 1.60 Å and 1 O at 1.78 Å. One O lies between the sites, with 2 Si at 1.60 to 1.64 Å. A site of O, which in the perfect crystal has 2 neighbours at a mean 1.61 Å, is empty, with 1 Si at 1.82 Å from its middle. A site of Si, which in the perfect crystal has 4 neighbours at a mean 1.61 Å, is empty, with 2 O at 1.85 to 1.95 Å from its middle. A site of O, which in the perfect crystal has 2 neighbours at a mean 1.61 Å, is empty, with 1 Si at 1.85 Å from its middle. In all, the count of empty sites is 3, and that of guests and atoms off their own sites 4. The host's other largest moves are O by 0.66 Å, O by 0.61 Å, O by 0.60 Å and O by 0.48 Å.", "nearest_atoms_Å": ["O -0.37 0.71 -1.51", "Si 1.62 -0.01 0.20", "O 0.95 -0.94 1.33", "Si -1.81 0.46 -0.86", "O -1.98 1.08 0.59", "O -2.14 -1.08 -0.89", "Si 0.87 -2.41 2.04", "O -2.75 1.43 -2.02", "Si 0.52 2.01 -1.94", "O 2.25 -2.58 2.82", "O -2.89 3.19 -3.97", "O 2.90 -4.04 4.90"]}, "Bader_charges_and_volumes_in_HSE06": "O -1.67 e and 18.6 Å³; Si +3.33 e and 2.8 Å³; O -1.69 e and 14.8 Å³", "elastic_dipole_eV": {"HSE06": [3.0, 5.6, 1.7, -0.8, 4.1, -4.1], "DD-r²SCAN": [4.5, 6.6, 3.6, -1.7, 5.1, -3.8], "r²SCAN": [4.8, 6.5, 4.5, -1.7, 5.3, -3.6]}, "relaxation_volume_Å3": {"HSE06": 17.8, "DD-r²SCAN": 22.3, "r²SCAN": 22.3}, "relaxation_volume_with_the_Fermi_level_at_the_conduction_band_Å3": {"HSE06": 51.4, "DD-r²SCAN": 63.6, "r²SCAN": 52.1}, "slopes_of_the_formation_energy": {"meV_per_%_of_biaxial_strain": {"(0 0 1)": {"HSE06": -84, "DD-r²SCAN": -105, "r²SCAN": -102}}, "meV_per_%_of_strain_under_uniaxial_stress": {"[1 0 0]": {"HSE06": -29, "DD-r²SCAN": -40, "r²SCAN": -38}, "[1 1 0]": {"HSE06": 5, "DD-r²SCAN": 8, "r²SCAN": 8}, "[0 1 0]": {"HSE06": -95, "DD-r²SCAN": -103, "r²SCAN": -97}}}}, {"charge": 1, "net_spin_μB": 1, "structure_in_HSE06": {"point_group_within_0.04_Å": "1", "in_words": "One O lies between the sites, with 3 Si at 1.74 to 1.86 Å. One O lies between the sites, with 2 Si at 1.61 to 1.63 Å. One Si lies between the sites, with 1 O at 1.61 Å, 1 O at 1.86 Å and 1 Si at 2.32 Å. A site of O, which in the perfect crystal has 2 neighbours at a mean 1.61 Å, is empty, with 2 Si at 1.64 to 1.65 Å from its middle. A site of O, which in the perfect crystal has 2 neighbours at a mean 1.61 Å, is empty, with 2 Si at 2.08 to 2.15 Å from its middle. A site of O, which in the perfect crystal has 2 neighbours at a mean 1.61 Å, is empty, with 1 Si at 1.35 Å and 1 Si at 1.65 Å from its middle. In all, the count of empty sites is 4, and that of guests and atoms off their own sites 5. The host's other largest moves are O by 0.59 Å, O by 0.59 Å, O by 0.57 Å and Si by 0.57 Å. The largest moments, in μB, are 0.54 on Si and 0.13 on Si.", "nearest_atoms_Å": ["O -1.97 1.13 -1.48", "Si -0.40 0.94 -1.14", "O 0.02 2.50 -0.20", "O 1.52 -2.59 2.47", "O 0.45 -1.70 0.41", "Si -0.82 -1.23 -0.41", "Si 1.70 -1.43 1.37", "Si 0.08 -3.13 2.99", "Si -1.22 3.23 0.79", "Si -2.86 1.49 -2.79", "Si 1.36 3.36 -0.91", "O -0.58 4.39 1.67", "O -3.85 2.60 -2.18", "O 0.43 -4.00 4.28"]}, "elastic_dipole_eV": {"HSE06": [6.3, 7.4, 5.7, -10.5, -1.5, -5.4], "DD-r²SCAN": [9.3, 9.5, 8.0, -10.6, -1.6, -4.5], "r²SCAN": [10.6, 9.7, 9.1, -9.6, -1.2, -3.7]}, "relaxation_volume_Å3": {"HSE06": 32.7, "DD-r²SCAN": 40.1, "r²SCAN": 41.4}, "relaxation_volume_with_the_Fermi_level_at_the_conduction_band_Å3": {"HSE06": 49.5, "DD-r²SCAN": 60.8, "r²SCAN": 56.3}, "slopes_of_the_formation_energy": {"meV_per_%_of_biaxial_strain": {"(0 0 1)": {"HSE06": -129, "DD-r²SCAN": -175, "r²SCAN": -182}}, "meV_per_%_of_strain_under_uniaxial_stress": {"[1 0 0]": {"HSE06": -95, "DD-r²SCAN": -117, "r²SCAN": -115}, "[1 1 0]": {"HSE06": -1, "DD-r²SCAN": -15, "r²SCAN": -23}, "[0 1 0]": {"HSE06": -89, "DD-r²SCAN": -93, "r²SCAN": -90}}}}], "levels": [{"transition": "(+4/+2)", "above_the_valence_band_eV": {"HSE06": 2.14, "DD-r²SCAN": 3.94, "r²SCAN": 1.32}, "growth_of_its_distance_from_the_valence_band_meV_per_GPa": {"HSE06": 53, "DD-r²SCAN": 63, "r²SCAN": 57}, "growth_of_its_distance_from_the_conduction_band_meV_per_GPa": {"HSE06": 52, "DD-r²SCAN": 66, "r²SCAN": 36}}, {"transition": "(+2/+1)", "above_the_valence_band_eV": {"HSE06": 3.82, "DD-r²SCAN": 5.52, "r²SCAN": 2.91}, "growth_of_its_distance_from_the_valence_band_meV_per_GPa": {"HSE06": 93, "DD-r²SCAN": 112, "r²SCAN": 119}, "growth_of_its_distance_from_the_conduction_band_meV_per_GPa": {"HSE06": 12, "DD-r²SCAN": 17, "r²SCAN": -26}}], "agreement_of_the_methods": "Each of the defect's volumes and slopes has 3 methods. Of the 22 that aren't close to zero, they differ on the sign of 1 (the shift of (+2/+1) from the conduction band), and their range is a median 26% of the largest size. They agree on the order of the charges' volumes.", "series_in_HSE06": {"hydrostatic_pressure": {"volume_change_%": [-1.5, 0.0, 1.5], "pressure_GPa": [0.52, 0.0, -0.45], "band_gap_eV": [7.754, 7.702, 7.649], "charge_+4": {"change_in_formation_energy_meV": [20, 0, -3], "the_same_at_the_conduction_band_meV": [227, 0, -216], "mean_distance_from_Si_to_its_4_nearest_O_Å": [1.655, 1.654, 1.653]}, "charge_+2": {"change_in_formation_energy_meV": [60, 0, -44], "the_same_at_the_conduction_band_meV": [163, 0, -150], "mean_distance_from_Si_to_its_3_nearest_O_Å": [1.586, 1.587, 1.587]}, "charge_+1": {"change_in_formation_energy_meV": [106, 0, -82], "the_same_at_the_conduction_band_meV": [158, 0, -135], "mean_distance_from_Si_to_its_1_nearest_O_Å": [1.611, 1.61, 1.61]}, "(+4/+2)_above_the_valence_band_eV": [2.163, 2.144, 2.123], "(+2/+1)_above_the_valence_band_eV": [3.869, 3.823, 3.784]}, "biaxial_strain_on_(0 0 1)": {"strain_%": [-2.0, -1.0, 0.0, 1.0, 2.0], "stress_GPa": [-1.82, -0.88, 0.0, 0.78, 1.53], "volume_change_per_unit_strain": 1.85, "band_gap_eV": [7.834, 7.768, 7.702, 7.633, 7.55], "rise_of_the_valence_top_beyond_its_mean_slope_meV": [-1, -1, 0, 4, 21], "charge_+4": {"change_in_formation_energy_meV": [49, 27, 0, -16, 17], "the_same_at_the_conduction_band_meV": [576, 290, 0, -294, -592], "mean_distance_from_Si_to_its_4_nearest_O_Å": [1.656, 1.655, 1.654, 1.653, 1.653]}, "charge_+2": {"change_in_formation_energy_meV": [187, 90, 0, -76, null], "the_same_at_the_conduction_band_meV": [450, 222, 0, -214, null], "mean_distance_from_Si_to_its_3_nearest_O_Å": [1.586, 1.586, 1.587, 1.587, null]}, "charge_+1": {"change_in_formation_energy_meV": [296, 139, 0, -110, -166], "the_same_at_the_conduction_band_meV": [428, 205, 0, -179, -318], "mean_distance_from_Si_to_its_1_nearest_O_Å": [1.605, 1.609, 1.61, 1.611, 1.612]}, "(+4/+2)_above_the_valence_band_eV": [2.212, 2.175, 2.144, 2.114, null], "(+2/+1)_above_the_valence_band_eV": [3.933, 3.871, 3.823, 3.789, null]}, "uniaxial_stress_along_[1 0 0]_unless_another_is_named": {"strain_%": [-1.0, 0.0, 1.0], "stress_GPa": [-0.8, 0.0, 0.8], "volume_change_per_unit_strain": 0.89, "band_gap_eV": [7.733, 7.702, 7.657], "rise_of_the_valence_top_beyond_its_mean_slope_meV": [0, 0, 13], "charge_+4": {"direction": ["[1 1 0]", null, "[0 1 0]"], "change_in_formation_energy_meV": [-12, 0, 28], "the_same_at_the_conduction_band_meV": [111, 0, -153], "mean_distance_from_Si_to_its_4_nearest_O_Å": [1.655, 1.654, 1.654]}, "charge_+2": {"direction": ["[1 1 0]", null, "[0 1 0]"], "change_in_formation_energy_meV": [-2, 0, -71], "the_same_at_the_conduction_band_meV": [59, 0, -161], "mean_distance_from_Si_to_its_3_nearest_O_Å": [1.586, 1.587, 1.587]}, "charge_+1": {"direction": ["[1 1 0]", null, "[1 0 0]"], "change_in_formation_energy_meV": [8, 0, -73], "the_same_at_the_conduction_band_meV": [39, 0, -118], "mean_distance_from_Si_to_its_1_nearest_O_Å": [1.61, 1.61, 1.61]}, "(+4/+2)_above_the_valence_band_eV": [2.148, 2.144, 2.094], "(+2/+1)_above_the_valence_band_eV": [3.833, 3.823, 3.821]}}, "run_times": ["HSE06 relaxation and search for lower states of the perfect supercell, in the DFT code (144 atoms): 24 s on one H200.", "HSE06 relaxation and search for lower states, in the DFT code, 3 runs (145 atoms): 21 to 22 s each on one H200.", "HSE06 relaxations and searches for lower states under strain of the perfect supercell, in the DFT code, 2 runs (144 atoms): 36 to 37 s each on one H100.", "HSE06 relaxations and searches for lower states under strain of the perfect supercell, in the DFT code, 3 runs (144 atoms): 38 to 68 s each on one H200.", "HSE06 relaxations and searches for lower states under strain, in the DFT code, 3 runs (145 atoms): 116 to 177 s each on one H200.", "DD-r²SCAN relaxation and search for lower states of the perfect supercell, in the DFT code (144 atoms): 47 s on one H200.", "DD-r²SCAN relaxation and search for lower states, in the DFT code, 3 runs (145 atoms): 32 to 37 s each on one H200.", "r²SCAN relaxation and search for lower states of the perfect supercell, in the DFT code (144 atoms): 97 s on 8 vCPUs (AMD EPYC).", "r²SCAN relaxation and search for lower states, in the DFT code, 3 runs (145 atoms): 176 to 230 s each on 8 vCPUs (Intel Xeon)."]}